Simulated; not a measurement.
{"formula": "Sr4WN4Cl2", "space_group": "P2_1/m", "property": "orbital make-up of the electronic states", "method": {"name": "r²SCAN, with Löwdin's projections of the states", "program": "our DFT code", "known_error": "In our tests on 61 crystals, our DFT code and VASP agreed within 0.05 eV on a centre and 1 point on a share nine times in ten, but another choice of orbitals often changes a share by 10 to 60% of itself, and typically moves a centre by 0.1 eV, or by 0.3 for an early metal's d and 0.7 for a metal's p."}, "notes": ["Our DFT code projects the states on free atoms' orbitals, made orthogonal by Löwdin's method, and our own script averages over energy, so counts and shares are approximate.", "A shell's centre is the mean energy of the middle 80% of its filled states, over all its element's atoms, and its marks are the means around their 10% and 90% points. Its count includes its share of the bonds, so a formally empty shell has one too.", "What a shell has below the lowest energy that is counted, as in the 2s bands of N, O and F, is left out, so its count can be short.", "Energies are from the valence-band top, and states are counted down to −12 eV. A shell may have gaps between its marks, so its centre is a mean and needn't be a level. Weight in a distant band can pull a mark far out, and the centre too.", "The shares of the highest filled and the lowest empty state are means over any states that are degenerate with them. Those within 0.3 eV can differ, since a flatter band nearby can outweigh that state.", "The empty d shell of Sr is projected on for the shares, and not for the counts.", "The d shell of Sr is wide enough to take in part of the neighbours' states, so its weight in the filled states can be too high.", "These states are calculated without spin–orbit coupling, which would split W 5d.", "The remaining notes are on the crystal's structure and ground state.", "The gap in r²SCAN is typically 20 to 30% too narrow, by our tests."], "caution": "Some of these results are doubtful; see the notes after them.", "values": {"filled_shells": {"W 5d": {"electrons_per_atom": 3.6, "centre_eV": -3.02, "lower_mark_eV": -3.4, "upper_mark_eV": -2.7}, "N 2p": {"electrons_per_atom": 4.4, "centre_eV": -1.6, "lower_mark_eV": -3.2, "upper_mark_eV": -0.3}, "Cl 3p": {"electrons_per_atom": 5.8, "centre_eV": -4.3, "lower_mark_eV": -4.7, "upper_mark_eV": -3.8}}, "shares_within_0.3_eV_of_the_valence_band_top_percent": {"N 2p": 87, "Sr 4d": 9, "Cl 3p": 1, "the rest": 3}, "shares_within_0.3_eV_of_the_conduction_band_bottom_percent": {"Sr 4d": 19, "W 5d": 4, "N 2p": 2, "Cl 3p": 1, "the rest": 74}, "shares_of_the_highest_filled_state_percent": {"N 2p": 90, "Sr 4d": 7, "W 5d": 1, "the rest": 2}, "shares_of_the_lowest_empty_state_percent": {"Sr 4d": 15, "W 5d": 3, "N 2p": 2, "the rest": 79}}, "structure": {"cell": {"a": 7.997, "b": 5.956, "c": 10.282, "beta": 98.41}, "sites": [["Sr", "2e", 0.0026, 0.25, 0.3762], ["Sr", "2e", 0.2862, 0.25, 0.7016], ["Sr", "2e", 0.4497, 0.25, 0.3775], ["Sr", "2e", 0.8205, 0.25, 0.9188], ["W", "2e", 0.7709, 0.25, 0.6103], ["N", "2e", 0.6041, 0.25, 0.7189], ["N", "2e", 0.9759, 0.25, 0.7213], ["N", "4f", 0.2488, 0.0015, 0.4995], ["Cl", "2e", 0.1594, 0.25, 0.1007], ["Cl", "2e", 0.6835, 0.25, 0.1713]], "relaxed_in": "r²SCAN", "starting_structure": "a guess, made by putting other elements into another crystal's structure, and relaxing or resizing it with learned potentials"}, "ground_state": {"method": "r²SCAN", "program": "our DFT code", "energy_above_hull_meV_per_atom": 0, "magnetic_order": "none"}, "notes_on_the_results": {"notes": ["The rest of the states lies in shells that aren't named, such as most elements' outer s, or in no orbital, as between the atoms. At the conduction-band bottom it is so large that the named shells are a poor description. Most metals' empty p shells aren't projected on, so their neighbours' counts and shares take in part of that weight."]}, "run_times": {"this_property": ["Our DFT code, r²SCAN single point with density of states, 2 runs (22 atoms, 60 k-points, 420-point k-mesh for the density of states): 97 s to 1.9 min each on 16 vCPUs (Intel Xeon).", "Of these, the runs added for the analysis of the shells (methods run: r²SCAN) used 26 vCPU-minutes.", "Of these, the runs added for the analysis of the band edges (methods run: r²SCAN) used 30 vCPU-minutes.", "A calculation may also rest on runs that weren't added for it."]}}